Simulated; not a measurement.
{"reaction": "WF6 + H2O2 → W(OOH)F5 + HF", "what": "Protolysis in the gas: the OOH of H2O2 takes the place of F on W, and that leaves with its H.", "about": "One reaction of two uncharged molecules in the gas. The first is a precursor for atomic layer or chemical vapour deposition, a fragment of one or the product of its earlier exchanges, and the other a co-reactant, etchant, by-product or radical that it may meet. Such reactions run where doses overlap, and are only analogues of those on a surface. The reaction was listed by rule, so the same pair may react faster in another way, and its molecules may never have been made. Each is taken as a monomer, though some, such as BH3 and many of Al's, dimerise. Formulas show which atoms are joined, and no multiple bonds.", "method": {"program": "PySCF 2.15.1, in Gaussian basis sets with density fitting. Elements beyond Kr have scalar-relativistic core potentials, and lighter ones no relativity.", "search": "The learned potential OrbMol-v2 searched each molecule's shapes, conformers and spins. It sought the path from random guesses with the bonds half made, and by drawing the free molecules together, and followed each saddle down on both sides. Isomers of one complex are taken to interconvert freely.", "structures": "The lowest few forms of each molecule and the lowest path's saddles were relaxed in ωB97X-D3(BJ), in def2-TZVP with def2-SVP on C and H. So were that path's intermediates, and the reactants' complex and the deepest one where the potential binds them by over 34 kJ/mol, in one whole spin. That functional also gave the harmonic vibrations (by finite differences), the dipoles, the Mayer bond orders and the Hirshfeld charges, whose free atoms are spherical, spin-restricted Hartree–Fock ones.", "energies": "Single points on those structures in def2-TZVPD, with no counterpoise correction. ωB97M-V is the main method, and each molecule has the spin that is lowest in it. Open shells are unrestricted, and so is a singlet saddle, pair's complex or molecule with a partly filled d shell, where ωB97X-D3(BJ) finds that lower. Those states were tested for stability only in that functional, from which the others start. The d⁰ molecules of Cr, Ru and Os were tested too, unless a doubt says otherwise, but are taken as open shells only where all four functionals prefer that by 8 kJ/mol or more, since exact exchange favours it. Other singlet molecules are restricted and untested. r²SCAN has no exact exchange, and usually puts barriers too low. Spin–orbit coupling is left out, but for the levels of free O, OH and halogen atoms, which are from separate first-order PBE0 runs in our DFT code.", "CCSD(T)": "On restricted Hartree–Fock orbitals with a frozen core, in def2-TZVPP, plus MP2's change on going to def2-QZVPP. It isn't extrapolated to a complete basis. Transition metals' outer s and p shells, and the d shells of Ga to Br and In to I, are correlated in these valence bases with no counterpoise correction, which overbinds their saddles and complexes (by up to 26 kJ/mol, or 39%, in a few tests in MP2).", "thermal_terms": "Ideal gases at 1 bar, of rigid rotors with unscaled harmonic vibrations, each in one conformer. The entropy of modes under about 100 cm⁻¹ is damped by Grimme's formula. All the methods share these terms.", "rates": "Transition-state theory from the free reactants over each saddle, with Eckart's tunnelling. That is in series with their meeting, as hard spheres 5 Å across, and with the products' parting, by detailed balance with such a meeting (or for a single product, with its falling apart at kT/h). They're forward rates, in the limit of high pressure, with any complex in a steady state. An error of 10 kJ/mol changes one eightfold at 300 °C. The shared entropies' error can be tenfold too, and isn't in the spread."}, "known_errors": ["Against measurements on small molecules, ωB97M-V missed three of our five marks. Its reaction enthalpies are off by 7 kJ/mol on average (8%) in 27 cases with no transition metal, which passed, and by 20 (24%) in 14 with one, which missed. Its 16 rates of abstraction are off threefold on average, which passed. Its 12 other rates are off twentyfold, and their changes between like cases by 106%, which missed. The worst are its only two of transition metals: Ti(NMe2)4 with NH3 is ten million times too slow, for no known reason, and Fe(CO)4 with H2, which changes spin, 20,000 times too fast. Its 20 activation energies are off by 7 kJ/mol (42%), which missed. In that order CCSD(T), which lacks that Ti case, is off by 6%, 16%, elevenfold, eightfold and 21%. Four more cases have no calculated rate. Nearly all the rates are of silanes and germanes, and none is of Mo, W, Ru, Rh or Ir, nor of an exchange between centres, a silylation, an addition to an oxo or a transfer of O.", "In 47 random cases with a rate, most of them small, a separate search from other random starts gave one over ten times higher in 1 (2%), by 300,000 times, and over ten times lower in 2.", "DFT refines only the potential's lowest saddle for a stage, unless that fails. "], "molecules": {"WF6": {"spin": "singlet", "reacting_bonds": ["W–F 1.84 Å, order 1.09"], "charges_e": ["W +0.99"], "dipole_D": 0.0, "symmetry_number": 24}, "H2O2": {"spin": "singlet", "reacting_bonds": ["H–O 0.97 Å, order 0.98"], "dipole_D": 1.85, "symmetry_number": 2}, "W(OOH)F5": {"spin": "singlet", "reacting_bonds": ["W–O 1.94 Å, order 0.96; summed over that group's 2 donor atoms, 1.40"], "charges_e": ["W +0.90"], "dipole_D": 3.33, "symmetry_number": 1}, "HF": {"spin": "singlet", "reacting_bonds": ["H–F 0.93 Å, order 0.97"], "dipole_D": 1.9, "symmetry_number": 1}}, "reaction_enthalpy_at_298_K_kJ_mol": {"ωB97M-V": 22.3, "PW6B95-D3(BJ)": 17.6, "PBE0-D3(BJ)": 20.7, "r²SCAN-D4": 15.9, "CCSD(T)": 8.1, "range": "14.2 kJ/mol, 84% of their mean size", "signs": "agree"}, "of_which_zero_point_kJ_mol": -2.4, "reaction_entropy_at_298_K_J_mol_K": -11.0, "ωB97M-V_reaction_free_energy_at_1_bar_kJ_mol": {"100 °C": 26.4, "200 °C": 27.4, "300 °C": 28.2, "400 °C": 28.9}, "paths": [{"whole_spin": "singlet", "tries": 208, "path": "The lowest found. A lower one may exist.", "stages": [{"saddle_between": "the reactants' complex and the products' complex, by descents in DFT", "imaginary_mode_cm-1": "232i", "enthalpy_over_the_free_reactants_at_298_K_kJ_mol": {"ωB97M-V": 75.5, "PW6B95-D3(BJ)": 74.3, "PBE0-D3(BJ)": 73.8, "r²SCAN-D4": 57.9, "CCSD(T)": 72.2, "range": "17.6 kJ/mol, 25% of their mean size", "signs": "agree"}, "of_which_zero_point_kJ_mol": 1.2, "entropy_at_298_K_J_mol_K": -156.0, "parting": ["W–F 2.25 Å, order 0.40", "H–O 1.37 Å, order 0.28"], "forming": ["W–O 2.08 Å, order 0.74; summed over that group's 2 donor atoms, 0.81", "H–F 1.04 Å, order 0.67"], "charge_on_the_first_reactants_atoms_e": -0.05, "structure_Å": "W 0.00 0.00 0.00; F 1.72 0.33 0.52; F -0.38 1.77 -0.32; F -0.28 1.00 2.00; F -1.81 -0.18 0.22; F 0.54 0.14 -1.76; F -0.07 -1.76 -0.61; O -0.77 -2.15 1.91; H -0.38 -2.89 1.42; O 0.21 -1.15 1.72; H -0.12 0.03 2.33"}], "lowest_complexes_found": [{"what": "the products' complex", "enthalpy_over_the_free_reactants_at_298_K_kJ_mol": {"ωB97M-V": -15.2, "PW6B95-D3(BJ)": -17.6, "PBE0-D3(BJ)": -17.5, "r²SCAN-D4": -25.5, "range": "10.3 kJ/mol, 54% of their mean size", "signs": "agree"}, "entropy_at_298_K_J_mol_K": -142.0, "parting": ["W–F 3.69 Å, order 0.04", "H–O 3.11 Å, order 0.00"], "forming": ["W–O 1.93 Å, order 1.00; summed over that group's 2 donor atoms, 1.49", "H–F 0.94 Å, order 0.91"], "charge_on_the_first_reactants_atoms_e": -0.17}]}], "rates": {"°C": [100, 200, 300, 400], "log10_rate_constant_cm3_per_molecule_and_s": {"ωB97M-V": [-25.1, -22.7, -21.1, -20.0], "PW6B95-D3(BJ)": [-25.0, -22.6, -21.0, -19.9], "PBE0-D3(BJ)": [-24.9, -22.6, -21.0, -19.9], "r²SCAN-D4": [-22.7, -20.8, -19.5, -18.6], "CCSD(T)": [-24.7, -22.4, -20.8, -19.7], "range": [2.4, 1.9, 1.6, 1.4]}, "ωB97M-V_log10_chance_per_collision": [-15.7, -13.4, -11.8, -10.7], "ωB97M-V_limited_at_300_°C_by": "a saddle", "ωB97M-V_tunnelling_factor_at_the_highest_saddle": [1.0, 1.0, 1.0, 1.0]}, "run_times": ["search over shapes, conformers and spins, with the learned potential OrbMol-v2, 4 runs (2 to 9 atoms): 12 to 40 s each on 4 vCPUs (AMD EPYC, Intel Xeon).", "ωB97X-D3(BJ) relaxations and vibrations, and single points in four functionals, in PySCF, 2 runs (7 to 9 atoms): 278 to 964 s each on 8 vCPUs (AMD EPYC, Intel Xeon).", "ωB97X-D3(BJ) relaxations and vibrations, and single points in four functionals, in PySCF, 2 runs (2 to 4 atoms): 10 to 23 s each on 4 vCPUs (AMD EPYC).", "search for a reaction's path, with the learned potential OrbMol-v2, 2 runs (11 atoms): 318 to 455 s each on 16 vCPUs (AMD EPYC).", "ωB97X-D3(BJ) saddle search and vibrations, and single points in four functionals, in PySCF (11 atoms): 1,517 s on 16 vCPUs (AMD EPYC).", "ωB97X-D3(BJ) relaxation of a complex, its vibrations, and single points in four functionals, in PySCF (11 atoms): 763 s on 16 vCPUs (AMD EPYC).", "CCSD(T) in a triple-zeta basis, and MP2 in that and a quadruple-zeta one, in PySCF (11 atoms): 2,816 s on 32 vCPUs (AMD EPYC).", "CCSD(T) in a triple-zeta basis, and MP2 in that and a quadruple-zeta one, in PySCF, 2 runs (7 to 9 atoms): 630 to 1,577 s each on 16 vCPUs (AMD EPYC).", "CCSD(T) in a triple-zeta basis, and MP2 in that and a quadruple-zeta one, in PySCF, 2 runs (2 to 4 atoms): 4 to 10 s each on 4 vCPUs (AMD EPYC)."]}